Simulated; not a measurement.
{"series": "Adsorption of compounds of Ta on 4H-SiC(0001), with one OH on each top Si atom", "what_changes": "the ligands", "about": "These values are gathered from the members' own records, and the series may have further members that aren't given here. A pair of members is compared in the methods that have both. The methods disagree on it if two put it in opposite orders, each by more than any stated margin, and it's otherwise too close to tell if one is within that margin. Signs are counted likewise. A percentage is null where the mean size is within the margin. Agreement between methods doesn't show that they're right.", "quantities": [{"quantity": "adsorption energy, in eV", "methods_and_checks": ["Plane-wave PAW DFT, with one adsorbate in a periodic slab's cell. A learned potential proposed the poses, r²SCAN+rVV10 relaxed the best, and the other functionals took its lowest structure, which they relaxed again on metals and left as it was elsewhere, so another form may be lower in them. Each value is for the lowest structure found in which the adsorbate stays whole, counted from the clean slab and the free adsorbate, and is negative for binding. A member that reacted in every start, or in effect in its lowest structure, is missing. Reactions weren't searched for and no barrier was calculated, so a member with no remark on a lower product may be only metastable too. Members can also differ in their cell, as each one's coverage shows, and unlike surfaces in their slab's thickness and in how fully they're ended."], "members": [{"member": "TaCl5", "note": "1.0 per nm²; no bond to the surface; its class is unchecked against measurements", "r²SCAN+rVV10": -0.47, "rev-vdW-DF2": -0.37, "RPBE-D3": -0.43, "HSE06-D3": -0.58, "ωB97M-V": -0.54}, {"member": "Ta(NMe2)5", "note": "1.0 per nm²; no bond to the surface; without the slab its periodic images attract it by 0.08 eV in r²SCAN+rVV10; its class is unchecked against measurements", "r²SCAN+rVV10": -0.81, "rev-vdW-DF2": -0.68, "RPBE-D3": -0.76, "HSE06-D3": -0.84, "ωB97M-V": -0.92}, {"member": "Ta(NtBu)(NEt2)3", "note": "0.6 per nm²; no bond to the surface; its class is unchecked against measurements", "r²SCAN+rVV10": -0.99, "rev-vdW-DF2": -0.82, "RPBE-D3": -0.94, "HSE06-D3": -1.0, "ωB97M-V": -1.11}], "agreement": {"margin": 0.05, "all methods": {"on_each_member's_sign": {"agree": 3, "disagree": 0}, "on_each_pair's_order": {"agree": 3, "disagree": 0}}, "rev-vdW-DF2 against r²SCAN+rVV10": {"on_each_member's_sign": {"agree": 3, "disagree": 0}, "on_each_pair's_order": {"agree": 3, "disagree": 0}, "mean_difference": 0.133, "mean_absolute_difference_as_percent_of_the_mean_size": 17.6, "mean_absolute_difference_in_changes_between_members_as_percent_of_their_mean_size": 13.5}, "RPBE-D3 against r²SCAN+rVV10": {"on_each_member's_sign": {"agree": 3, "disagree": 0}, "on_each_pair's_order": {"agree": 3, "disagree": 0}, "mean_difference": 0.0467, "mean_absolute_difference_as_percent_of_the_mean_size": 6.2, "mean_absolute_difference_in_changes_between_members_as_percent_of_their_mean_size": 1.9}, "HSE06-D3 against r²SCAN+rVV10": {"on_each_member's_sign": {"agree": 3, "disagree": 0}, "on_each_pair's_order": {"agree": 3, "disagree": 0}, "mean_difference": -0.05, "mean_absolute_difference_as_percent_of_the_mean_size": 6.6, "mean_absolute_difference_in_changes_between_members_as_percent_of_their_mean_size": 19.2}, "ωB97M-V against r²SCAN+rVV10": {"on_each_member's_sign": {"agree": 3, "disagree": 0}, "on_each_pair's_order": {"agree": 3, "disagree": 0}, "mean_difference": -0.1, "mean_absolute_difference_as_percent_of_the_mean_size": 13.2, "mean_absolute_difference_in_changes_between_members_as_percent_of_their_mean_size": 9.6}}}]}